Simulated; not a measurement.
{"material": "P4mm BaTiO₃(100) on I-42d CuInTe₂(001)", "family": "junctions of semiconductors and insulators", "design": {"substrate": "CuInTe2", "film": "BaTiO3", "fit": 1}, "method": "One abrupt interface between two stoichiometric slabs in vacuum, at 0 K, with the film strained to the substrate. The bulk runs that line the slabs up are on that build too, but HSE06's edges are from an earlier one, and keep the places that they have there against the middle of r²SCAN+rVV10's gap. Indices are on the axes of each space group's standard setting. Each crystal was relaxed beforehand in r²SCAN+rVV10 in VASP. The learned potential PET-MAD ranked its faces and endings, and with D3 chose the arrangement, and but for magnetic metals and some other magnets set the film's thinning and inner displacements and each slab's far face, which DFT at first holds as they are. On earlier builds of our DFT code (PAW, 480 eV, dipole correction), r²SCAN+rVV10 first relaxed up to 6 Å on each side of the interface, and the same atoms of each slab alone, for up to three pairs of endings. The reported pair is the one that then had the highest work of separation less the cost of its two cuts, which is the potential's less what the bare slabs gain in DFT. Our DFT code's own optimiser moved every atom of the film, in the joined cell and alone, and the substrate's outer layers in the joined cell. The bare substrate stayed as it was. Band edges are those of the unstrained bulk crystals in HSE06, plus any spin–orbit shift, lined up by the atoms' potentials in each slab's middle, and followed to the interface along any field there. The spin–orbit shifts of CuInTe₂ and BaTiO₃ are from r²SCAN in VASP.", "check_against_measurements": {"summary": "The valence offsets were compared with published measurements on 103 pairs, whatever face was measured, and the conduction offsets on 40, many of them derived from measured gaps. They were 0.91 and 0.93 eV off (root mean square). Half of the valence offsets were within 0.38 eV, but 19 missed by over 1 eV, and the worst by 3.9 eV. Sorted afterwards, those with a face that is said to be made neutral by a partly filled plane, or with a warning of a field, did no better than predicting no change, and those with a gap of over 6 eV were about 1.2 eV off. The work and the dipole are unchecked. About a fifth of the library was added after this comparison: most of its magnets, ordered alloys and semimetals, every crystal of over 24 atoms, and those with Pr, Nd or a noble gas.", "properties": {"valence offset": {"bar": "missed, with a mean error in a change of 0.92 eV, against a bar of 0.35 and 1.76 for predicting no change", "least_change_taken_as_resolved": "0.95 eV"}, "conduction offset": {"bar": "missed, with a mean error in a change of 0.70 eV, against a bar of 0.35 and 1.42 for predicting no change", "least_change_taken_as_resolved": "0.95 eV"}}}, "known_limit": "Our DFT code often warns that a k-mesh, which is shifted off Γ, lacks the crystal's symmetry. For 107 bulk crystals with that warning, the HSE06 gaps were within 0.1 eV of VASP's. Its effect on the slabs is untested.", "warnings": ["Nothing tests how far the two crystals would react in time, or whether this interface could be grown. Other faces, endings or oxygen contents can give very different values."], "caution": "Some of these results are doubtful; see the notes after them.", "substrate": {"formula": "CuInTe2", "space_group": "I-42d", "lattice_lengths_A": [6.209, 6.209, 12.407], "face": "(001)", "cells_in_the_ending": 1, "outer_planes_before_relaxing": "Te, CuIn at 1.6 Å (the cut goes through a plane of Te₂, and leaves it partly filled, with Te)", "on_the_relaxed_bare_face": "each element's outermost atom lies at a depth of 0.0 Å for Te, 1.6 Å for In and 2.2 Å for Cu", "hse06_gap_eV": 0.83, "r2scan_rvv10_gap_without_spin_orbit_coupling_eV": 0.46, "spin_orbit_coupling_included": true, "bare_ionisation_energy_eV": null, "bare_electron_affinity_eV": null}, "film": {"formula": "BaTiO3", "space_group": "P4mm", "lattice_lengths_A": [3.976, 3.976, 4.038], "face": "(100)", "cells_in_the_ending": 1, "outer_planes_before_relaxing": "TiO₂, BaO at 2.0 Å", "on_the_relaxed_bare_face": "each element's outermost atom lies at a depth of 0.0 Å for O, 0.1 Å for Ti and 1.9 Å for Ba", "note": "The lattice lengths are the unstrained crystal's, and the bare levels the strained film's.", "hse06_gap_eV": 3.28, "r2scan_rvv10_gap_without_spin_orbit_coupling_eV": 2.21, "spin_orbit_coupling_included": true, "bare_ionisation_energy_eV": 7.41, "bare_electron_affinity_eV": 4.13}, "fit": "5 cells of BaTiO₃(100) on 2 of CuInTe₂(001), with [012] along [110], in 77.1 Å² and 189 atoms; the film is strained by −1.2% and −2.8% in the plane, and started at +3.4% along its normal", "values": {"valence_offset_eV": null, "conduction_offset_eV": null, "work_of_separation_J_per_m2": null, "shortest_distance_across_A": 2.23, "interface_dipole_eV": null, "alignment": null}, "standard_errors": {"valence_offset_eV": null, "conduction_offset_eV": null, "interface_dipole_eV": null}, "definitions": {"valence_offset_eV": "The film's valence edge less the substrate's.", "conduction_offset_eV": "The film's conduction edge less the substrate's.", "work_of_separation_J_per_m2": "The energy to part the interface into two relaxed slabs, with the film still strained.", "shortest_distance_across_A": "The shortest distance between an atom of the substrate and one of the film.", "interface_dipole_eV": "How far joining raises the film's levels against the substrate's, from where a common vacuum level puts them.", "standard_errors": "Rough allowances for a field in a slab, charge in r²SCAN's bands or a semimetal's gap on the k-mesh. They aren't statistical, and leave out the method's own error."}, "search": ["CuInTe₂ ends, before relaxing and in one cell of its face, in Te, CuIn at 1.6 Å (the cut goes through a plane of Te₂, and leaves it partly filled, with Te)", "BaTiO₃ ends, before relaxing and in one cell of its face, in TiO₂, BaO at 2.0 Å"], "other_endings": null, "bonding": "shortest distance across 2.23 Å (O–In, the film's atom first); contacts within 1.17 times their covalent radii and 0.7 Å of both atoms' shortest: O–In 1.3 per nm² at 2.23 Å, Ti–Te 2.6 per nm² at 2.79–2.86 Å, Ti–In 1.3 per nm² at 2.99 Å", "structure": {"cell_A": [[6.209, 6.209, 0.0], [-6.209, 6.209, 0.0], [0.0, 0.0, 60.48]], "symbols": "Te Cu In Te Te Cu In Te Te Cu In Te Te Cu In Te Te Cu In Te Te Cu In Te Te Cu In Te Te Cu In Te Te Cu In Te Te Cu In Te Te Cu In Te Te Cu In Te Te Cu In Te Te Cu In Te Te Cu In Te Te Cu In Te Ba O Ti O O Ba O Ti O O Ba O Ti O O Ba O Ti O O Ba O Ti O O Ba O Ti O O Ba O Ti O O Ba O Ti O O Ba O Ti O O Ba O Ti O O Ba O Ti O O Ba O Ti O O Ba O Ti O O Ba O Ti O O Ba O Ti O O Ba O Ti O O Ba O Ti O O Ba O Ti O O Ba O Ti O O Ba O Ti O O Ba O Ti O O Ba O Ti O O Ba O Ti O O Ba O Ti O O Ba O Ti O O", "substrate_atoms": 64, "positions_from_the_learned_potential_A": [[1.67, 4.45, 7.83], [0.49, 9.88, 9.86], [2.63, 5.71, 9.95], [-1.47, 10.65, 11.32], [1.56, 1.75, 11.27], [-3.09, 9.3, 12.84], [0.0, 0.04, 12.89], [-1.76, 7.76, 14.41], [1.76, 4.66, 14.41], [3.1, 6.21, 15.96], [-0.0, 9.31, 15.96], [-4.66, 7.55, 17.51], [4.66, 4.87, 17.51], [6.21, 6.21, 19.07], [3.1, 3.1, 19.07], [1.34, 4.66, 20.62], [-1.34, 7.76, 20.62], [-0.0, 9.31, 22.17], [3.1, 6.21, 22.17], [-1.55, 10.65, 23.72], [1.55, 1.76, 23.72], [3.1, 3.1, 25.27], [6.21, 6.21, 25.27], [-1.76, 7.76, 26.82], [1.76, 4.66, 26.82], [3.14, 6.18, 28.37], [-0.21, 9.54, 28.39], [-4.3, 7.74, 30.13], [4.43, 4.87, 30.11], [-0.38, 0.67, 30.67], [1.79, 4.85, 32.7], [-0.77, 7.99, 32.09], [1.67, 10.66, 7.83], [0.49, 3.67, 9.86], [-3.58, 5.71, 9.95], [-1.47, 4.44, 11.32], [1.56, 7.95, 11.27], [-3.09, 3.09, 12.84], [0.0, 6.25, 12.89], [4.44, 7.76, 14.41], [-4.44, 4.66, 14.41], [-3.1, 6.21, 15.96], [-0.0, 3.1, 15.96], [1.55, 7.55, 17.51], [-1.55, 4.87, 17.51], [-0.0, 6.21, 19.07], [3.1, 9.31, 19.07], [1.34, 10.87, 20.62], [-1.34, 1.55, 20.62], [-0.0, 3.1, 22.17], [-3.1, 6.21, 22.17], [-1.55, 4.44, 23.72], [1.55, 7.97, 23.72], [3.1, 9.31, 25.27], [-0.0, 6.21, 25.27], [4.44, 7.76, 26.82], [-4.44, 4.66, 26.82], [-3.19, 6.23, 28.42], [0.22, 2.87, 28.39], [1.53, 7.78, 29.69], [-1.48, 4.62, 29.79], [0.32, 5.93, 30.97], [1.71, 9.94, 31.76], [-1.58, 2.63, 31.85], [3.02, 8.65, 52.64], [-0.7, 3.69, 52.65], [-0.7, 3.69, 50.77], [-0.09, 5.55, 50.71], [-2.57, 4.31, 50.71], [3.02, 8.66, 48.65], [-0.71, 3.68, 48.62], [-0.71, 3.74, 46.73], [-0.08, 5.49, 46.58], [-2.56, 4.26, 46.58], [3.02, 8.66, 44.6], [-0.71, 3.66, 44.46], [-0.71, 3.74, 42.62], [-0.08, 5.49, 42.47], [-2.56, 4.26, 42.47], [3.02, 8.66, 40.49], [-0.71, 3.66, 40.35], [-0.73, 3.71, 38.5], [-0.07, 5.51, 38.37], [-2.55, 4.28, 38.36], [3.05, 8.65, 36.39], [-0.68, 3.63, 36.29], [-0.79, 3.78, 34.41], [-0.05, 5.44, 34.28], [-2.57, 4.32, 34.41], [-1.94, 6.17, 52.64], [0.54, 7.41, 52.65], [0.54, 7.41, 50.77], [1.16, 9.27, 50.71], [-1.33, 8.03, 50.71], [-1.95, 6.18, 48.65], [0.54, 7.4, 48.62], [0.53, 7.46, 46.73], [1.16, 9.22, 46.58], [-1.32, 7.99, 46.58], [-1.95, 6.18, 44.6], [0.54, 7.39, 44.46], [0.53, 7.46, 42.62], [1.16, 9.22, 42.47], [-1.32, 7.99, 42.47], [-1.95, 6.18, 40.49], [0.54, 7.39, 40.35], [0.52, 7.43, 38.5], [1.17, 9.24, 38.36], [-1.31, 8.01, 38.35], [-1.91, 6.19, 36.36], [0.54, 7.37, 36.27], [0.71, 7.48, 34.4], [1.25, 9.22, 34.37], [-1.35, 8.01, 34.17], [-0.7, 9.89, 52.64], [-4.43, 4.93, 52.65], [-4.42, 4.93, 50.77], [-3.81, 6.79, 50.71], [-0.09, 11.76, 50.71], [-0.71, 9.9, 48.65], [-4.43, 4.92, 48.62], [-4.44, 4.98, 46.73], [-3.81, 6.73, 46.58], [-0.08, 11.72, 46.58], [-0.71, 9.9, 44.6], [-4.43, 4.91, 44.46], [-4.44, 4.98, 42.62], [-3.81, 6.73, 42.47], [-0.08, 11.72, 42.47], [-0.71, 9.9, 40.49], [-4.43, 4.91, 40.35], [-4.45, 4.96, 38.5], [-3.79, 6.77, 38.36], [-0.07, 11.73, 38.36], [-0.68, 9.86, 36.37], [-4.44, 4.95, 36.33], [-4.41, 5.02, 34.5], [-3.84, 6.77, 34.29], [-0.08, 11.67, 34.32], [0.54, 1.2, 52.64], [-3.19, 8.65, 52.65], [-3.18, 8.65, 50.77], [3.64, 4.3, 50.71], [1.16, 3.06, 50.71], [0.54, 1.21, 48.65], [-3.19, 8.65, 48.62], [-3.19, 8.71, 46.73], [3.64, 4.25, 46.58], [1.16, 3.02, 46.58], [0.54, 1.21, 44.6], [-3.19, 8.63, 44.46], [-3.19, 8.71, 42.62], [3.64, 4.25, 42.47], [1.16, 3.02, 42.47], [0.54, 1.21, 40.49], [-3.19, 8.63, 40.35], [-3.21, 8.67, 38.53], [3.66, 4.27, 38.36], [1.19, 3.03, 38.36], [0.52, 1.22, 36.38], [-3.18, 8.68, 36.19], [-3.27, 8.63, 34.39], [3.54, 4.29, 33.98], [1.2, 3.06, 34.12], [1.78, 4.93, 52.64], [4.26, 6.17, 52.65], [4.27, 6.17, 50.77], [-1.33, 1.82, 50.71], [2.4, 6.79, 50.71], [1.78, 4.94, 48.65], [4.26, 6.16, 48.62], [4.26, 6.22, 46.73], [-1.32, 1.77, 46.58], [2.4, 6.75, 46.58], [1.78, 4.94, 44.6], [4.26, 6.15, 44.46], [4.26, 6.22, 42.62], [-1.32, 1.77, 42.47], [2.4, 6.75, 42.47], [1.78, 4.94, 40.49], [4.26, 6.15, 40.35], [4.25, 6.18, 38.52], [-1.32, 1.78, 38.36], [2.42, 6.75, 38.36], [1.76, 4.92, 36.4], [4.23, 6.08, 36.24], [4.37, 6.13, 34.43], [-1.37, 1.7, 34.3], [2.36, 6.67, 34.13]], "relaxed_positions_A": [[1.67, 4.45, 7.83], [0.49, 9.88, 9.86], [2.63, 5.71, 9.95], [-1.47, 10.65, 11.32], [1.56, 1.75, 11.27], [-3.09, 9.3, 12.84], [0.0, 0.04, 12.89], [-1.76, 7.76, 14.41], [1.76, 4.66, 14.41], [3.1, 6.21, 15.96], [0.0, 9.31, 15.96], [-4.66, 7.55, 17.51], [4.66, 4.87, 17.51], [6.21, 6.21, 19.07], [3.1, 3.1, 19.07], [1.34, 4.66, 20.62], [-1.34, 7.76, 20.62], [0.0, 9.31, 22.17], [3.1, 6.21, 22.17], [-1.55, 10.65, 23.72], [1.55, 1.76, 23.72], [3.1, 3.1, 25.27], [6.21, 6.21, 25.27], [-1.76, 7.76, 26.82], [1.76, 4.66, 26.82], [3.13, 6.17, 28.39], [-0.27, 9.62, 28.34], [-4.27, 7.74, 30.15], [4.49, 4.95, 30.15], [-0.4, 0.8, 30.74], [1.86, 4.87, 32.7], [-0.44, 7.88, 31.83], [1.67, 10.66, 7.83], [0.49, 3.67, 9.86], [-3.58, 5.71, 9.95], [-1.47, 4.44, 11.32], [1.56, 7.95, 11.27], [-3.09, 3.09, 12.84], [0.0, 6.25, 12.89], [4.44, 7.76, 14.41], [-4.44, 4.66, 14.41], [-3.1, 6.21, 15.96], [0.0, 3.1, 15.96], [1.55, 7.55, 17.51], [-1.55, 4.87, 17.51], [0.0, 6.21, 19.07], [3.1, 9.31, 19.07], [1.34, 10.87, 20.62], [-1.34, 1.55, 20.62], [0.0, 3.1, 22.17], [-3.1, 6.21, 22.17], [-1.55, 4.44, 23.72], [1.55, 7.97, 23.72], [3.1, 9.31, 25.27], [0.0, 6.21, 25.27], [4.44, 7.76, 26.82], [-4.44, 4.66, 26.82], [-3.18, 6.24, 28.42], [0.27, 2.82, 28.37], [1.61, 7.93, 29.67], [-1.41, 4.65, 29.74], [0.6, 5.83, 30.72], [1.56, 10.21, 31.78], [-1.63, 2.79, 31.88], [3.0, 8.71, 52.63], [-0.73, 3.73, 52.63], [-0.73, 3.74, 50.66], [-0.1, 5.6, 50.71], [-2.6, 4.37, 50.7], [3.0, 8.71, 48.62], [-0.73, 3.73, 48.71], [-0.72, 3.74, 46.53], [-0.1, 5.6, 46.64], [-2.59, 4.36, 46.61], [3.0, 8.71, 44.56], [-0.72, 3.74, 44.65], [-0.72, 3.74, 42.42], [-0.1, 5.6, 42.56], [-2.58, 4.36, 42.53], [3.01, 8.71, 40.48], [-0.72, 3.74, 40.56], [-0.69, 3.75, 38.36], [-0.11, 5.58, 38.48], [-2.59, 4.35, 38.45], [3.03, 8.7, 36.38], [-0.72, 3.72, 36.46], [-0.7, 3.81, 34.38], [-0.15, 5.54, 34.39], [-2.64, 4.39, 34.51], [-1.91, 6.2, 52.63], [0.53, 7.48, 52.63], [0.53, 7.47, 50.66], [1.15, 9.35, 50.7], [-1.35, 8.09, 50.7], [-1.94, 6.22, 48.62], [0.53, 7.47, 48.71], [0.52, 7.47, 46.53], [1.15, 9.33, 46.61], [-1.34, 8.09, 46.61], [-1.95, 6.22, 44.56], [0.52, 7.46, 44.65], [0.53, 7.47, 42.42], [1.14, 9.32, 42.53], [-1.34, 8.08, 42.53], [-1.96, 6.22, 40.49], [0.52, 7.46, 40.56], [0.56, 7.48, 38.36], [1.12, 9.31, 38.45], [-1.36, 8.08, 38.45], [-1.94, 6.24, 36.4], [0.52, 7.44, 36.46], [0.62, 7.57, 34.39], [1.16, 9.29, 34.49], [-1.4, 8.1, 34.44], [-0.7, 9.91, 52.64], [-4.45, 5.0, 52.65], [-4.44, 4.99, 50.79], [-3.83, 6.85, 50.69], [-0.1, 11.81, 50.69], [-0.71, 9.93, 48.64], [-4.45, 5.0, 48.58], [-4.45, 4.99, 46.71], [-3.82, 6.85, 46.58], [-0.1, 11.81, 46.58], [-0.71, 9.94, 44.58], [-4.45, 4.99, 44.49], [-4.44, 4.99, 42.63], [-3.83, 6.84, 42.5], [-0.1, 11.81, 42.5], [-0.71, 9.96, 40.51], [-4.45, 4.98, 40.42], [-4.42, 5.01, 38.53], [-3.83, 6.84, 38.43], [-0.12, 11.81, 38.44], [-0.71, 9.96, 36.4], [-4.47, 5.0, 36.43], [-4.36, 5.06, 34.56], [-3.87, 6.86, 34.41], [-0.14, 11.77, 34.41], [0.5, 1.29, 52.64], [-3.2, 8.71, 52.65], [-3.2, 8.71, 50.79], [3.63, 4.35, 50.69], [1.15, 3.11, 50.7], [0.51, 1.27, 48.64], [-3.2, 8.71, 48.58], [-3.2, 8.71, 46.71], [3.63, 4.35, 46.58], [1.15, 3.11, 46.61], [0.52, 1.26, 44.58], [-3.2, 8.71, 44.5], [-3.2, 8.71, 42.64], [3.62, 4.36, 42.5], [1.14, 3.12, 42.53], [0.53, 1.25, 40.51], [-3.2, 8.71, 40.42], [-3.18, 8.72, 38.57], [3.61, 4.35, 38.44], [1.12, 3.11, 38.46], [0.52, 1.27, 36.4], [-3.23, 8.75, 36.34], [-3.16, 8.66, 34.52], [3.49, 4.35, 34.14], [1.09, 3.17, 34.27], [1.71, 5.0, 52.63], [4.25, 6.2, 52.65], [4.24, 6.21, 50.79], [-1.35, 1.85, 50.7], [2.4, 6.83, 50.7], [1.74, 4.99, 48.62], [4.25, 6.2, 48.58], [4.24, 6.22, 46.71], [-1.34, 1.87, 46.61], [2.39, 6.84, 46.61], [1.76, 4.98, 44.56], [4.25, 6.22, 44.5], [4.25, 6.22, 42.64], [-1.34, 1.88, 42.53], [2.38, 6.84, 42.53], [1.77, 4.98, 40.49], [4.24, 6.22, 40.42], [4.28, 6.23, 38.56], [-1.36, 1.87, 38.45], [2.36, 6.84, 38.45], [1.78, 4.98, 36.39], [4.2, 6.17, 36.34], [4.37, 6.23, 34.5], [-1.41, 1.8, 34.45], [2.28, 6.76, 34.21]], "largest_force_eV_per_A": 0.012}, "notes_on_the_results": {"warnings": ["CuInTe₂'s bare levels, and so the dipole, are those of its partly filled plane, and may be far from a real surface's. So may the line-up, where the crystals hardly bond.", "Alone, the slab of BaTiO₃ carries a field, by which its bare levels were moved 0.12 eV.", "Alone, the slab of BaTiO₃ has states deep in its gap, as a face that isn't fully reconstructed does. Its bare levels, the dipole and the work may therefore be far from a real surface's, and so may the line-up where the crystals hardly bond.", "The joined cell has rearranged, moving an atom of In in CuInTe₂ by 2.5 Å, and another search could end elsewhere.", "The crystals have begun to react or mix, and the values include that. These atoms have lost at least half of their shortest bonds to their own crystal, and are bonded to the other: 1 In of CuInTe₂ (from Te to O).", "Alone, the slab of CuInTe₂ has rearranged, moving an atom of Te by 3.7 Å. Its bare levels are that slab's, and the work is measured against it.", "The film is thin, and has vacuum above it, so one under an electrode could keep more polarisation. Where the cell is wide enough, it may have lost its field by splitting into columns that are polarised in opposite directions, in a pattern that depends on the cell and can differ between the joined cell and the film alone. The comparison with measurements had nearly rigid films, and doesn't test a freed one.", "The pairs of endings were ranked with nearly rigid films, and another could come first if its film were freed too. The standard errors don't allow for that, or for a tie.", "In r²SCAN+rVV10 the joined cell has next to no gap, so charge may have passed between the crystals, which can keep the film polarised there. Its structure and bonding are less sure for that.", "Only the first pair of endings had its film freed, so the others' values aren't given."], "why_null": "Values of bare_ionisation_energy_eV, bare_electron_affinity_eV, valence_offset_eV, conduction_offset_eV, work_of_separation_J_per_m2, interface_dipole_eV, alignment and other_endings that aren't known to be sound are left out."}, "run_times": ["structure search with the learned potential PET-MAD and D3 (189 atoms): 1,188 s on 16 vCPUs (AMD EPYC).", "r²SCAN+rVV10 potentials and edges of a bulk crystal in our DFT code, 2 runs (5 to 8 atoms): 7 s each on 16 vCPUs (AMD EPYC, Intel Xeon).", "HSE06 band edges of a bulk crystal in our DFT code, 2 runs (5 to 8 atoms): 14 s each on 16 vCPUs (AMD EPYC, Intel Xeon).", "r²SCAN+rVV10 relaxation of a slab in our DFT code, 2 runs (125 to 189 atoms): 1,305 to 8,121 s each on 16 vCPUs (AMD EPYC).", "r²SCAN+rVV10 single point of a slab in our DFT code (189 atoms): 2,500 s on 60 vCPUs (Intel Xeon).", "r²SCAN+rVV10 relaxation of a slab in our DFT code, 4 runs (64 to 189 atoms): 88 to 2,768 s each on 16 vCPUs (AMD EPYC).", "r²SCAN+rVV10 single point of a slab in our DFT code, 2 runs (64 to 125 atoms): 98 to 149 s each on 16 vCPUs (AMD EPYC).", "r²SCAN+rVV10 single point of a slab in our DFT code (125 atoms): 544 s on 16 vCPUs (AMD EPYC).", "r²SCAN+rVV10 single point of a slab in our DFT code (189 atoms): 288 s on 60 vCPUs (AMD EPYC).", "r²SCAN+rVV10 single point of a slab in our DFT code, 2 runs (189 atoms): 376 to 417 s each on 32 vCPUs (AMD EPYC).", "r²SCAN+rVV10 single point of a slab in our DFT code, 3 runs (64 to 125 atoms): 136 to 442 s each on 16 vCPUs (Intel Xeon).", "potentials and band edges of a bulk crystal in our DFT code, in r²SCAN+rVV10, 2 runs (5 to 8 atoms): 9 to 15 s each on 16 vCPUs (AMD EPYC, Intel Xeon).", "r²SCAN+rVV10 relaxation of a slab in our DFT code, by its own optimiser, 2 runs (125 to 189 atoms): 559 to 2,199 s each on 32 vCPUs (Intel Xeon).", "HSE06 band edges of CuInTe₂, at listed points and over the zone, in our DFT code (8 atoms): 18 s on 16 vCPUs (AMD EPYC).", "HSE06 band edges of BaTiO₃, at listed points and over the zone, in our DFT code (5 atoms): 11 s on 16 vCPUs (AMD EPYC)."]}